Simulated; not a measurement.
{"series": "Grain boundaries in Ge (diamond): symmetric tilt about [-111]", "what_changes": "the tilt angle, which is 0° on (110)", "about": "These values are gathered from the members' own records, and the series may have further members that aren't given here. A pair of members is compared in the methods that have both. The methods disagree on it if two put it in opposite orders, each by more than any stated margin, and it's otherwise too close to tell if one is within that margin. Signs are counted likewise. A percentage is null where the mean size is within the margin. Agreement between methods doesn't show that they're right.", "quantities": [{"quantity": "the boundary's energy, in J/m²", "methods_and_checks": ["DFT at 0 K in the DFT code, on the lowest form that a search with potentials found, but for any that was set aside. r²SCAN relaxed it, and HSE06 and PBEsol are single points, scaled to their own bulk volumes. The parted faces keep the boundary's repeat, with no larger reconstruction, and may keep part of the boundary. A larger repeat or a further search may find a weaker cut. Our energies of semiconductors' boundaries have no lab check, as we found no usable measurement in Si or Ge."], "members": [{"member": "27.8°, Σ13 (431)[-111] symmetric tilt boundary", "r²SCAN": 0.51, "HSE06": 0.507, "PBEsol": 0.431}, {"member": "38.2°, Σ7 (321)[-111] symmetric tilt boundary", "r²SCAN": 0.624, "HSE06": 0.613, "PBEsol": 0.535}, {"member": "46.8°, Σ19 (532)[-111] symmetric tilt boundary", "note": "Few or none of the search's random starts led straight to this form, so a lower one may well exist. The grains are distorted even in their middles (an atom's neighbours lie up to 0.23 Å from their places), so the two boundaries interact. ", "r²SCAN": 0.744, "HSE06": 0.742, "PBEsol": 0.629}, {"member": "60.0°, Σ3 (112)[1-10] symmetric tilt boundary", "r²SCAN": 0.376, "HSE06": 0.33, "PBEsol": 0.314}], "agreement": {"margin": 0.02, "all methods": {"on_each_member's_sign": {"agree": 4, "disagree": 0}, "on_each_pair's_order": {"agree": 6, "disagree": 0}}, "HSE06 against r²SCAN": {"on_each_member's_sign": {"agree": 4, "disagree": 0}, "on_each_pair's_order": {"agree": 6, "disagree": 0}, "mean_difference": -0.0155, "mean_absolute_difference_as_percent_of_the_mean_size": 2.8, "mean_absolute_difference_in_changes_between_members_as_percent_of_their_mean_size": 11.5}, "PBEsol against r²SCAN": {"on_each_member's_sign": {"agree": 4, "disagree": 0}, "on_each_pair's_order": {"agree": 6, "disagree": 0}, "mean_difference": -0.0862, "mean_absolute_difference_as_percent_of_the_mean_size": 15.3, "mean_absolute_difference_in_changes_between_members_as_percent_of_their_mean_size": 13.9}}}, {"quantity": "the work of separation, in J/m²", "methods_and_checks": ["DFT at 0 K in the DFT code, on the lowest form that a search with potentials found, but for any that was set aside. r²SCAN relaxed it, and HSE06 and PBEsol are single points, scaled to their own bulk volumes. The parted faces keep the boundary's repeat, with no larger reconstruction, and may keep part of the boundary. A larger repeat or a further search may find a weaker cut. Our energies of semiconductors' boundaries have no lab check, as we found no usable measurement in Si or Ge."], "members": [{"member": "27.8°, Σ13 (431)[-111] symmetric tilt boundary", "r²SCAN": 1.83, "HSE06": 1.79, "PBEsol": 1.68}, {"member": "38.2°, Σ7 (321)[-111] symmetric tilt boundary", "r²SCAN": 1.81, "HSE06": 1.78, "PBEsol": 1.68}, {"member": "46.8°, Σ19 (532)[-111] symmetric tilt boundary", "note": "Few or none of the search's random starts led straight to this form, so a lower one may well exist. The grains are distorted even in their middles (an atom's neighbours lie up to 0.23 Å from their places), so the two boundaries interact. ", "r²SCAN": 1.77, "HSE06": 1.75, "PBEsol": 1.63}, {"member": "60.0°, Σ3 (112)[1-10] symmetric tilt boundary", "r²SCAN": 2.02, "HSE06": 1.98, "PBEsol": 1.82}], "agreement": {"margin": 0.04, "all methods": {"on_each_member's_sign": {"agree": 4, "disagree": 0}, "on_each_pair's_order": {"agree": 3, "disagree": 0, "too_close_to_tell": 3}}, "HSE06 against r²SCAN": {"on_each_member's_sign": {"agree": 4, "disagree": 0}, "on_each_pair's_order": {"agree": 3, "disagree": 0, "too_close_to_tell": 3}, "mean_difference": -0.0325, "mean_absolute_difference_as_percent_of_the_mean_size": 1.7, "mean_absolute_difference_in_changes_between_members_as_percent_of_their_mean_size": 9.1}, "PBEsol against r²SCAN": {"on_each_member's_sign": {"agree": 4, "disagree": 0}, "on_each_pair's_order": {"agree": 4, "disagree": 0, "too_close_to_tell": 2}, "mean_difference": -0.155, "mean_absolute_difference_as_percent_of_the_mean_size": 8.3, "mean_absolute_difference_in_changes_between_members_as_percent_of_their_mean_size": 28.6}}}, {"quantity": "the excess volume, in Å³/Å²", "methods_and_checks": ["DFT at 0 K in the DFT code, on the lowest form that a search with potentials found, but for any that was set aside. r²SCAN relaxed it, and HSE06 and PBEsol are single points, scaled to their own bulk volumes. The parted faces keep the boundary's repeat, with no larger reconstruction, and may keep part of the boundary. A larger repeat or a further search may find a weaker cut. Our energies of semiconductors' boundaries have no lab check, as we found no usable measurement in Si or Ge."], "members": [{"member": "27.8°, Σ13 (431)[-111] symmetric tilt boundary", "r²SCAN": 0.07}, {"member": "38.2°, Σ7 (321)[-111] symmetric tilt boundary", "r²SCAN": 0.08}, {"member": "46.8°, Σ19 (532)[-111] symmetric tilt boundary", "note": "Few or none of the search's random starts led straight to this form, so a lower one may well exist. The grains are distorted even in their middles (an atom's neighbours lie up to 0.23 Å from their places), so the two boundaries interact. ", "r²SCAN": 0.23}, {"member": "60.0°, Σ3 (112)[1-10] symmetric tilt boundary", "r²SCAN": 0.42}]}]}